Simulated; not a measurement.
{"material": "R-3m KNdS₂(0001) on R-3m BaSiF₆(11-20)", "family": "junctions of semiconductors and insulators", "design": {"substrate": "BaSiF6", "film": "KNdS2", "fit": 1}, "method": "One abrupt interface between two stoichiometric slabs in vacuum, at 0 K, with the film strained to the substrate. Indices are on the axes of each space group's standard setting. Each crystal was relaxed beforehand in r²SCAN+rVV10 in VASP. The learned potential PET-MAD ranked its faces and endings, and with D3 chose the arrangement, and but for magnetic metals and some other magnets set the film's thinning and inner displacements and each slab's far face, which DFT holds as they are. r²SCAN+rVV10 in our DFT code (PAW, 480 eV, dipole correction) relaxed up to 6 Å on each side of the interface, and the same atoms of each slab alone, for up to three pairs of endings. The values are those of the pair with the highest work of separation less the cost of its two cuts, which is the potential's less what the bare slabs gain in DFT. Band edges are those of the unstrained bulk crystals in HSE06, plus any spin–orbit shift from r²SCAN in VASP, lined up by the atoms' potentials in each slab's middle, and followed to the interface along any field there.", "check_against_measurements": {"summary": "The valence offsets were compared with published measurements on 103 pairs, whatever face was measured, and the conduction offsets on 40, many of them derived from measured gaps. They were 0.91 and 0.93 eV off (root mean square). Half of the valence offsets were within 0.38 eV, but 19 missed by over 1 eV, and the worst by 3.9 eV. Sorted afterwards, those with a face that is said to be made neutral by a partly filled plane, or with a warning of a field, did no better than predicting no change, and those with a gap of over 6 eV were about 1.2 eV off. The work and the dipole are unchecked. About a fifth of the library was added after this comparison: most of its magnets, ordered alloys and semimetals, every crystal of over 24 atoms, and those with Pr, Nd or a noble gas.", "properties": {"valence offset": {"bar": "missed, with a mean error in a change of 0.92 eV, against a bar of 0.35 and 1.76 for predicting no change", "least_change_taken_as_resolved": "0.95 eV"}, "conduction offset": {"bar": "missed, with a mean error in a change of 0.70 eV, against a bar of 0.35 and 1.42 for predicting no change", "least_change_taken_as_resolved": "0.95 eV"}}}, "warnings": ["The 4f electrons of Nd are held in the core, as for a trivalent atom, by pslibrary's PAW files with an added f projector that was set by agreement with VASP.", "In real KNdS₂, 4f levels can lie inside this gap, which may then be narrower, and neither code has them.", "Nothing tests how far the two crystals would react in time, or whether this interface could be grown. Other faces, endings or oxygen contents can give very different values."], "caution": "Some of these results are doubtful; see the notes after them.", "substrate": {"formula": "BaSiF6", "space_group": "R-3m", "lattice_lengths_A": [7.131, 7.131, 6.939], "face": "(11-20)", "cells_in_the_ending": 1, "outer_planes_before_relaxing": "F₂, BaSiF₂ at 1.2 Å, F₂ at 2.4 Å", "on_the_relaxed_bare_face": "each element's outermost atom lies at a depth of 0.0 Å for F, 1.1 Å for Si and 1.3 Å for Ba", "hse06_gap_eV": 10.32, "r2scan_rvv10_gap_without_spin_orbit_coupling_eV": 8.84, "spin_orbit_coupling_included": true, "bare_ionisation_energy_eV": 10.49, "bare_electron_affinity_eV": 0.18}, "film": {"formula": "KNdS2", "space_group": "R-3m", "lattice_lengths_A": [4.172, 4.172, 21.868], "face": "(0001)", "cells_in_the_ending": 2, "outer_planes_before_relaxing": "K, S₂ at 2.1 Å", "on_the_relaxed_bare_face": "each element's outermost atom lies at a depth of 0.0 Å for K, 1.8 Å for S and 3.5 Å for Nd", "note": "The lattice lengths are the unstrained crystal's, and the bare levels the strained film's.", "hse06_gap_eV": 3.07, "r2scan_rvv10_gap_without_spin_orbit_coupling_eV": 2.53, "spin_orbit_coupling_included": true, "bare_ionisation_energy_eV": 2.4, "bare_electron_affinity_eV": -0.67}, "fit": "6 cells of KNdS₂(0001) on 3 of BaSiF₆(11-20), with [1-100] along [0001], in 85.7 Å² and 216 atoms; the film is strained by −1.3% and −4.0% in the plane and +2.4% along its normal", "values": {"valence_offset_eV": 7.7, "conduction_offset_eV": 0.46, "work_of_separation_J_per_m2": 0.25, "shortest_distance_across_A": 2.63, "interface_dipole_eV": -0.39, "alignment": "staggered (type II), with the lower conduction edge in BaSiF₆ and the higher valence edge in KNdS₂"}, "standard_errors": {}, "definitions": {"valence_offset_eV": "The film's valence edge less the substrate's.", "conduction_offset_eV": "The film's conduction edge less the substrate's.", "work_of_separation_J_per_m2": "The energy to part the interface into two relaxed slabs, with the film still strained.", "shortest_distance_across_A": "The shortest distance between an atom of the substrate and one of the film.", "interface_dipole_eV": "How far joining raises the film's levels against the substrate's, from where a common vacuum level puts them."}, "search": ["the learned potential PET-MAD, with D3's dispersion, relaxed 32 placings, and has a work of separation of 0.62 J/m² for this one", "BaSiF₆ ends, before relaxing and in one cell of its face, in F₂, BaSiF₂ at 1.2 Å, F₂ at 2.4 Å", "KNdS₂(0001) is made neutral by a partly filled outer plane, and ends, before relaxing and in 2 cells of its face, in K, S₂ at 2.1 Å", "the potential has no spin, and was given La in place of Nd"], "other_endings": [], "bonding": "shortest distance across 2.63 Å (K–F, the film's atom first); contacts within 1.17 times their covalent radii and 0.7 Å of both atoms' shortest: K–F 7.0 per nm² at 2.63–2.85 Å", "structure": {"cell_A": [[3.398, 6.049, 0.0], [-10.769, 6.049, 0.0], [0.0, 0.0, 57.6]], "symbols": "F F Ba Si F F F F F F Ba Si F F F F F F Ba Si F F F F F F Ba Si F F F F F F Ba Si F F F F F F Ba Si F F F F F F Ba Si F F F F F F Ba Si F F F F F F Ba Si F F F F F F Ba Si F F F F F F Ba Si F F F F F F Ba Si F F F F F F Ba Si F F F F F F Ba Si F F F F F F Ba Si F F F F F F Ba Si F F F F F F Ba Si F F F F F F Ba Si F F F F K S S Nd Nd S S K K S S Nd Nd S S K K S S Nd Nd S S K K S S Nd Nd S S K K S S Nd Nd S S K K S S Nd Nd S S K K S S Nd Nd S S K K S S Nd Nd S S K K S S Nd Nd S S K", "substrate_atoms": 144, "positions_from_the_learned_potential_A": [[-2.64, 6.67, 6.57], [-9.46, 5.42, 6.57], [-5.38, 3.02, 7.85], [-8.41, 6.05, 7.7], [-7.62, 4.52, 7.72], [-4.47, 7.57, 7.73], [-9.45, 5.48, 8.94], [-2.63, 6.62, 8.93], [-3.26, 9.61, 10.2], [-5.43, 8.54, 10.19], [-6.05, 6.05, 11.34], [-4.35, 9.07, 11.39], [-3.64, 7.54, 11.38], [-5.05, 10.61, 11.38], [-5.43, 8.54, 12.57], [-3.26, 9.61, 12.57], [-2.6, 6.58, 13.76], [-9.49, 5.51, 13.76], [-1.99, 9.07, 14.95], [-8.41, 6.05, 14.95], [-7.7, 4.51, 14.95], [-4.39, 7.59, 14.95], [-9.49, 5.51, 16.14], [-2.6, 6.58, 16.14], [-3.26, 9.61, 17.33], [-5.43, 8.54, 17.33], [-6.05, 6.05, 18.51], [-4.35, 9.07, 18.51], [-3.64, 7.53, 18.51], [-5.05, 10.62, 18.51], [-5.43, 8.54, 19.7], [-3.26, 9.61, 19.7], [-2.6, 6.58, 20.89], [-9.49, 5.51, 20.89], [-1.99, 9.06, 22.0], [-8.41, 6.05, 22.05], [-7.68, 4.52, 22.1], [-4.4, 7.57, 22.12], [-9.48, 5.49, 23.27], [-2.61, 6.58, 23.28], [-3.26, 9.64, 24.6], [-5.39, 8.56, 24.6], [-6.03, 6.08, 25.45], [-4.31, 9.1, 25.82], [-3.55, 7.56, 25.81], [-5.08, 10.64, 25.82], [-5.37, 8.49, 26.97], [-3.25, 9.7, 26.97], [-7.36, 6.67, 6.57], [-0.02, 5.42, 6.57], [-6.71, 9.07, 7.85], [1.04, 6.05, 7.7], [1.83, 4.52, 7.72], [-9.19, 7.57, 7.73], [-0.01, 5.48, 8.94], [-7.35, 6.62, 8.93], [-7.99, 9.61, 10.2], [0.62, 2.49, 10.19], [-7.37, 12.1, 11.34], [-9.07, 9.07, 11.39], [-8.37, 7.54, 11.38], [1.0, 4.56, 11.38], [0.61, 2.49, 12.57], [-7.98, 9.61, 12.57], [-7.32, 6.58, 13.76], [-0.05, 5.51, 13.76], [-6.71, 9.07, 14.95], [1.04, 6.05, 14.95], [1.74, 4.51, 14.95], [-9.11, 7.59, 14.95], [-0.05, 5.51, 16.14], [-7.32, 6.58, 16.14], [-7.98, 9.61, 17.33], [0.61, 2.49, 17.33], [-7.37, 12.1, 18.51], [-9.07, 9.07, 18.51], [-8.36, 7.53, 18.51], [0.99, 4.57, 18.51], [0.61, 2.49, 19.7], [-7.98, 9.61, 19.7], [-7.32, 6.58, 20.89], [-0.05, 5.51, 20.89], [-6.7, 9.08, 21.99], [1.04, 6.05, 22.06], [1.76, 4.52, 22.1], [-9.13, 7.58, 22.1], [-0.04, 5.5, 23.28], [-7.33, 6.61, 23.27], [-8.03, 9.63, 24.58], [0.64, 2.43, 24.6], [-7.34, 12.07, 25.48], [1.69, 3.03, 25.79], [-8.26, 7.57, 25.84], [0.88, 4.54, 25.78], [0.66, 2.4, 26.97], [-8.05, 9.74, 26.94], [2.08, 6.67, 6.57], [-4.74, 5.42, 6.57], [-0.66, 3.02, 7.85], [-3.68, 6.05, 7.7], [-2.9, 4.52, 7.72], [0.25, 7.57, 7.73], [-4.73, 5.48, 8.94], [2.09, 6.62, 8.93], [-1.94, 3.56, 10.2], [-4.11, 2.49, 10.19], [-1.32, 6.05, 11.34], [-3.02, 3.02, 11.39], [-2.32, 1.49, 11.38], [-3.72, 4.56, 11.38], [-4.11, 2.49, 12.57], [-1.94, 3.56, 12.57], [2.12, 6.58, 13.76], [-4.77, 5.51, 13.76], [-0.66, 3.02, 14.95], [-3.69, 6.05, 14.95], [-2.98, 4.51, 14.95], [0.33, 7.59, 14.95], [-4.77, 5.51, 16.14], [2.12, 6.58, 16.14], [-1.94, 3.56, 17.33], [-4.11, 2.49, 17.33], [-1.32, 6.05, 18.51], [-3.02, 3.02, 18.51], [-2.32, 1.48, 18.51], [-3.73, 4.57, 18.51], [-4.11, 2.49, 19.7], [-1.94, 3.56, 19.7], [2.12, 6.58, 20.89], [-4.77, 5.51, 20.89], [-0.66, 3.03, 22.0], [-3.68, 6.04, 22.05], [-2.96, 4.51, 22.09], [0.32, 7.58, 22.11], [-4.75, 5.47, 23.27], [2.12, 6.6, 23.27], [-1.97, 3.62, 24.61], [-4.06, 2.46, 24.63], [-1.31, 6.07, 25.53], [-2.99, 3.03, 25.82], [-2.17, 1.53, 25.83], [-3.82, 4.54, 25.86], [-4.0, 2.39, 27.01], [-1.95, 3.67, 26.98], [-1.14, 2.03, 51.03], [-0.01, 4.04, 49.17], [-10.68, 6.07, 49.22], [1.12, 6.06, 47.58], [-9.54, 8.1, 47.53], [-1.13, 2.04, 45.91], [-8.39, 10.14, 45.91], [-10.65, 6.11, 43.81], [0.02, 4.09, 43.81], [-9.53, 8.12, 41.68], [1.15, 6.1, 41.68], [-8.39, 10.14, 40.08], [-1.11, 2.08, 40.08], [-10.65, 6.12, 38.48], [0.03, 4.1, 38.48], [1.15, 6.11, 36.35], [-9.52, 8.13, 36.35], [-1.08, 2.12, 34.29], [-8.39, 10.18, 34.31], [0.05, 4.16, 32.6], [-10.63, 6.15, 32.62], [1.2, 6.19, 31.03], [-9.44, 8.19, 31.06], [-1.01, 2.25, 29.06], [-4.73, 4.04, 51.03], [-3.6, 6.05, 49.17], [-3.5, 2.04, 49.22], [-2.46, 8.08, 47.58], [-2.36, 4.07, 47.53], [-4.72, 4.06, 45.91], [-1.21, 6.11, 45.91], [-3.47, 2.08, 43.81], [-3.57, 6.11, 43.81], [-2.35, 4.08, 41.68], [-2.44, 8.12, 41.68], [-1.21, 6.11, 40.08], [-4.7, 4.09, 40.08], [-3.47, 2.09, 38.48], [-3.56, 6.12, 38.48], [-2.44, 8.13, 36.35], [-2.34, 4.09, 36.35], [-4.68, 4.12, 34.31], [-1.2, 6.12, 34.3], [-3.56, 6.15, 32.61], [-3.45, 2.1, 32.66], [-2.42, 8.18, 31.12], [-2.34, 4.14, 31.03], [-4.83, 3.98, 29.03], [-8.32, 6.06, 51.03], [-7.19, 8.07, 49.17], [-7.09, 4.05, 49.22], [-6.05, 10.1, 47.58], [-5.95, 6.09, 47.53], [-8.31, 6.08, 45.91], [-4.8, 8.12, 45.91], [-7.06, 4.09, 43.81], [-7.16, 8.13, 43.81], [-5.94, 6.1, 41.68], [-6.03, 10.13, 41.68], [-4.8, 8.13, 40.08], [-8.29, 6.11, 40.08], [-7.06, 4.1, 38.48], [-7.15, 8.14, 38.48], [-6.03, 10.14, 36.35], [-5.93, 6.11, 36.35], [-8.29, 6.13, 34.34], [-4.77, 8.14, 34.33], [-7.13, 8.16, 32.73], [-7.04, 4.14, 32.65], [-5.98, 10.19, 31.14], [-5.93, 6.19, 31.01], [-7.08, 8.45, 29.0]], "relaxed_positions_A": [[-2.64, 6.67, 6.57], [-9.46, 5.42, 6.57], [-5.38, 3.02, 7.85], [-8.41, 6.05, 7.7], [-7.62, 4.52, 7.72], [-4.47, 7.57, 7.73], [-9.45, 5.48, 8.94], [-2.63, 6.62, 8.93], [-3.26, 9.61, 10.2], [-5.43, 8.54, 10.19], [-6.05, 6.05, 11.34], [-4.35, 9.07, 11.39], [-3.64, 7.54, 11.38], [-5.05, 10.61, 11.38], [-5.43, 8.54, 12.57], [-3.26, 9.61, 12.57], [-2.6, 6.58, 13.76], [-9.49, 5.51, 13.76], [-1.99, 9.07, 14.95], [-8.41, 6.05, 14.95], [-7.7, 4.51, 14.95], [-4.39, 7.59, 14.95], [-9.49, 5.51, 16.14], [-2.6, 6.58, 16.14], [-3.26, 9.61, 17.33], [-5.43, 8.54, 17.33], [-6.05, 6.05, 18.51], [-4.35, 9.07, 18.51], [-3.64, 7.53, 18.51], [-5.05, 10.62, 18.51], [-5.43, 8.54, 19.7], [-3.26, 9.61, 19.7], [-2.6, 6.58, 20.89], [-9.49, 5.51, 20.89], [-1.98, 9.06, 22.1], [-8.41, 6.05, 22.06], [-7.71, 4.51, 22.08], [-4.39, 7.59, 22.08], [-9.49, 5.52, 23.26], [-2.6, 6.57, 23.26], [-3.28, 9.64, 24.46], [-5.39, 8.53, 24.46], [-6.04, 6.06, 25.56], [-4.33, 9.08, 25.7], [-3.55, 7.56, 25.68], [-5.1, 10.62, 25.67], [-5.4, 8.47, 26.82], [-3.26, 9.7, 26.82], [-7.36, 6.67, 6.57], [-0.02, 5.42, 6.57], [-6.71, 9.07, 7.85], [1.04, 6.05, 7.7], [1.83, 4.52, 7.72], [-9.19, 7.57, 7.73], [-0.01, 5.48, 8.94], [-7.35, 6.62, 8.93], [-7.99, 9.61, 10.2], [0.62, 2.49, 10.19], [-7.37, 12.1, 11.34], [-9.07, 9.07, 11.39], [-8.37, 7.54, 11.38], [1.0, 4.56, 11.38], [0.61, 2.49, 12.57], [-7.98, 9.61, 12.57], [-7.32, 6.58, 13.76], [-0.05, 5.51, 13.76], [-6.71, 9.07, 14.95], [1.04, 6.05, 14.95], [1.74, 4.51, 14.95], [-9.11, 7.59, 14.95], [-0.05, 5.51, 16.14], [-7.32, 6.58, 16.14], [-7.98, 9.61, 17.33], [0.61, 2.49, 17.33], [-7.37, 12.1, 18.51], [-9.07, 9.07, 18.51], [-8.36, 7.53, 18.51], [0.99, 4.57, 18.51], [0.61, 2.49, 19.7], [-7.98, 9.61, 19.7], [-7.32, 6.58, 20.89], [-0.05, 5.51, 20.89], [-6.71, 9.08, 22.09], [1.03, 6.05, 22.07], [1.73, 4.51, 22.07], [-9.11, 7.59, 22.06], [-0.05, 5.53, 23.26], [-7.32, 6.59, 23.26], [-8.03, 9.61, 24.45], [0.64, 2.4, 24.45], [-7.36, 12.05, 25.62], [1.68, 3.01, 25.66], [-8.3, 7.53, 25.69], [0.89, 4.52, 25.63], [0.63, 2.4, 26.81], [-8.04, 9.69, 26.79], [2.08, 6.67, 6.57], [-4.74, 5.42, 6.57], [-0.66, 3.02, 7.85], [-3.68, 6.05, 7.7], [-2.9, 4.52, 7.72], [0.25, 7.57, 7.73], [-4.73, 5.48, 8.94], [2.09, 6.62, 8.93], [-1.94, 3.56, 10.2], [-4.11, 2.49, 10.19], [-1.32, 6.05, 11.34], [-3.02, 3.02, 11.39], [-2.32, 1.49, 11.38], [-3.72, 4.56, 11.38], [-4.11, 2.49, 12.57], [-1.94, 3.56, 12.57], [2.12, 6.58, 13.76], [-4.77, 5.51, 13.76], [-0.66, 3.02, 14.95], [-3.69, 6.05, 14.95], [-2.98, 4.51, 14.95], [0.33, 7.59, 14.95], [-4.77, 5.51, 16.14], [2.12, 6.58, 16.14], [-1.94, 3.56, 17.33], [-4.11, 2.49, 17.33], [-1.32, 6.05, 18.51], [-3.02, 3.02, 18.51], [-2.32, 1.48, 18.51], [-3.73, 4.57, 18.51], [-4.11, 2.49, 19.7], [-1.94, 3.56, 19.7], [2.12, 6.58, 20.89], [-4.77, 5.51, 20.89], [-0.67, 3.03, 22.1], [-3.68, 6.04, 22.07], [-2.98, 4.5, 22.05], [0.34, 7.59, 22.06], [-4.77, 5.5, 23.26], [2.12, 6.58, 23.26], [-1.97, 3.62, 24.48], [-4.06, 2.45, 24.49], [-1.31, 6.08, 25.73], [-3.01, 3.04, 25.7], [-2.21, 1.52, 25.69], [-3.8, 4.57, 25.71], [-4.04, 2.43, 26.86], [-1.96, 3.66, 26.84], [-1.19, 2.07, 50.74], [-0.06, 4.08, 48.88], [-10.73, 6.11, 48.93], [1.08, 6.1, 47.29], [-9.58, 8.14, 47.24], [-1.18, 2.09, 45.62], [-8.44, 10.18, 45.62], [-10.7, 6.15, 43.53], [-0.03, 4.14, 43.53], [-9.57, 8.16, 41.4], [1.1, 6.14, 41.4], [-8.43, 10.18, 39.79], [-1.16, 2.12, 39.79], [-10.69, 6.16, 38.2], [-0.02, 4.15, 38.2], [1.11, 6.15, 36.06], [-9.57, 8.17, 36.06], [-1.14, 2.15, 33.9], [-8.44, 10.23, 33.94], [0.0, 4.2, 32.32], [-10.68, 6.18, 32.31], [1.14, 6.21, 30.69], [-9.49, 8.23, 30.79], [-1.04, 2.27, 28.97], [-4.78, 4.09, 50.74], [-3.65, 6.09, 48.88], [-3.55, 2.08, 48.93], [-2.51, 8.12, 47.29], [-2.4, 4.11, 47.24], [-4.77, 4.1, 45.62], [-1.26, 6.15, 45.62], [-3.52, 2.12, 43.53], [-3.62, 6.15, 43.53], [-2.39, 4.12, 41.4], [-2.49, 8.16, 41.4], [-1.26, 6.15, 39.79], [-4.75, 4.14, 39.79], [-3.51, 2.13, 38.2], [-3.61, 6.16, 38.2], [-2.48, 8.17, 36.06], [-2.39, 4.14, 36.06], [-4.74, 4.16, 33.91], [-1.25, 6.16, 33.92], [-3.6, 6.19, 32.32], [-3.51, 2.14, 32.34], [-2.47, 8.19, 30.77], [-2.37, 4.2, 30.74], [-4.79, 4.08, 28.93], [-8.37, 6.1, 50.74], [-7.24, 8.11, 48.88], [-7.14, 4.09, 48.93], [-6.1, 10.14, 47.29], [-5.99, 6.13, 47.24], [-8.36, 6.12, 45.62], [-4.85, 8.17, 45.62], [-7.11, 4.14, 43.53], [-7.21, 8.17, 43.53], [-5.98, 6.14, 41.4], [-6.08, 10.17, 41.4], [-4.84, 8.17, 39.79], [-8.34, 6.15, 39.79], [-7.1, 4.15, 38.2], [-7.2, 8.18, 38.2], [-6.07, 10.18, 36.06], [-5.98, 6.15, 36.06], [-8.33, 6.15, 33.94], [-4.81, 8.19, 33.95], [-7.18, 8.21, 32.46], [-7.1, 4.16, 32.3], [-6.05, 10.24, 30.8], [-5.97, 6.23, 30.7], [-7.17, 8.35, 28.88]], "largest_force_eV_per_A": 0.207}, "notes_on_the_results": {"warnings": ["KNdS₂'s bare levels, and so the dipole, are those of its partly filled plane, and may be far from a real surface's. So may the line-up, where the crystals hardly bond.", "The joined cell has rearranged, moving an atom of K in KNdS₂ by 2.5 Å, and another search could end elsewhere.", "Alone, the slab of KNdS₂ has rearranged, moving an atom of K by 2.5 Å, much as in the joined cell. Its bare levels are that slab's, and the work is measured against it."]}, "run_times": ["structure search with the learned potential PET-MAD and D3 (216 atoms): 984 s on 16 vCPUs (AMD EPYC).", "r²SCAN+rVV10 potentials and edges of a bulk crystal in our DFT code, 2 runs (4 to 8 atoms): 7 to 8 s each on 16 vCPUs (Intel Xeon).", "HSE06 band edges of a bulk crystal in our DFT code (8 atoms): 8 s on 16 vCPUs (AMD EPYC).", "HSE06 band edges of a bulk crystal in our DFT code (4 atoms): 13 s on 16 vCPUs (AMD EPYC).", "r²SCAN+rVV10 relaxation of a slab in our DFT code, 3 runs (72 to 216 atoms): 86 to 1,557 s each on 16 vCPUs (AMD EPYC).", "r²SCAN+rVV10 single point of a slab in our DFT code, 3 runs (72 to 216 atoms): 96 to 280 s each on 16 vCPUs (AMD EPYC)."]}